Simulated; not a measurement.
{"title": "Diffusion of Na through ordered TiTaN₂, as an interstitial", "series": ["Guests in ordered TiTaN₂, between the sites", "Na in conducting nitrides, between the sites"], "method": "Plane-wave PAW DFT in our DFT code, in a neutral periodic cell of the ideal crystal, of fixed size, at 0 K, with no zero-point energy or spin–orbit coupling. The learned potential PET-OMat-S 1.0 proposed starting structures, and gives none of the values. r²SCAN relaxed them with quicker settings: a 2×2×2 k-mesh, a smearing of 0.2 eV, coarser grids, larger cores for a host's late metals, and plane waves that fade out around 390 eV. r²SCAN's energies are single points at those structures, on a 6×6×6 mesh (interpolated from a coarser one) with that cutoff at 510 eV and a search for lower electronic and magnetic states, and are extrapolated from a smearing of 0.1 eV to none. PBEsol, RPBE and optB86b-vdW gave single points on the coarse mesh, with spin only where r²SCAN has moments and with those structures stretched to each one's own lattice, and take r²SCAN's correction for the mesh. Tantalum has 13 valence electrons.", "search": "The potential found 20 forms and tried 81 paths between them. r²SCAN then made 27 relaxations, screened the saddles that could matter by single points, and made 21 climbing-image elastic bands, from bent starts. No saddle's vibrations were calculated. The search lets the guest push out a host atom that stays near, but adds no other defect to the ideal crystal. This is diffusion through the perfect lattice, while in a real film grain boundaries are often much faster.", "definitions": "The migration barrier is the highest saddle of the lowest path found on which the guest can travel without end, over the defect's lowest form. The highest saddle over the guest's own element is the solution energy plus the barrier. The guest comes from body-centred cubic Na. A relaxation volume is by how much the defect would swell the crystal at a fixed shape (which the bulk modulus also assumes), and directions are on the conventional cell's three axes.", "known_errors": "Interstitials' barriers in compounds haven't been checked against measurements. In tests, a final mesh 1.6 times as dense moved 9 barriers by 0.01 eV on average (0.4% of their size, and 0.03 eV at most), and 21 vacancies' formation energies by 0.03 eV on average (1.4% of their size, and 0.13 eV at most). Cells of twice the size moved 14 barriers by 0.09 eV on average (3.0% of their size, and 0.39 eV at most), and 12 vacancies' formation energies by 0.07 eV on average (2.3% of their size, and 0.29 eV at most). VASP in our DFT code's place moved 7 barriers by 0.01 eV on average (0.3% of their size, and 0.02 eV at most), and 4 vacancies' formation energies by 0.01 eV on average (0.3% of their size, and 0.02 eV at most). The search can miss a lower path or form. Of 53 routes that a test searched again, twice as hard and with other potentials, 4 ended with a saddle or a resting form over 0.1 eV lower, and 2 with one that much higher, by up to 23% of the barrier. ", "host": {"name": "ordered TiTaN₂", "structure": "rock salt with its two metals in the γ-LiFeO₂ order, as a model of the random alloy", "space_group": "I4_1/amd (141)", "r²SCAN lattice constants, Å": [4.319, 4.319, 8.647], "r²SCAN bulk modulus, GPa": 322, "supercell": "128 sites, at least 12.22 Å from their images", "formation energy, eV per atom": {"r²SCAN": -1.5, "PBEsol": -1.53, "RPBE": -1.12, "optB86b-vdW": -1.53}, "r²SCAN mean Bader charges, e": {"Ti": 1.74, "Ta": 2.06, "N": -1.9}}, "values": {"migration barrier, eV": {"r²SCAN": 0.99, "PBEsol": 0.82, "RPBE": 1.05, "optB86b-vdW": 0.91}, "solution energy, eV": {"r²SCAN": 8.18, "PBEsol": 9.25, "RPBE": 8.34, "optB86b-vdW": 8.69}, "highest saddle over the guest's own element, eV": {"r²SCAN": 9.17, "PBEsol": 10.07, "RPBE": 9.39, "optB86b-vdW": 9.61}, "directions": "That barrier is for travel along [1 0 0] or any equivalent.", "migration barrier in all three dimensions, eV": {"r²SCAN": 1.11, "PBEsol": 0.84, "RPBE": 1.16, "optB86b-vdW": 0.96}, "with the guest never resting on a host atom's site": {"lowest such form over the lowest of all, eV": {"r²SCAN": 0.3, "PBEsol": 0.15, "RPBE": 0.45, "optB86b-vdW": 0.27}, "migration barrier from that form, eV": {"r²SCAN": 0.78, "PBEsol": 0.66, "RPBE": 0.68, "optB86b-vdW": 0.67}}, "agreement": "r²SCAN, PBEsol, RPBE and optB86b-vdW put the migration barrier from 0.82 to 1.05 eV, a spread of 23% of r²SCAN's value."}, "rates": {"about": "Each is log₁₀ of a rate in s⁻¹, as ν exp(−E/kT) with that functional's energy. ν is 5.6 THz, the frequency in a sine-shaped well of the limiting hop's r²SCAN height, length and mass. That leaves out the entropy and the number of equivalent hops, which can add two or more decades, and an error of 0.1 eV is 0.75 decades at 400 °C.", "one interstitial's passages over the highest saddle": {"100 °C": {"r²SCAN": -0.6, "PBEsol": 1.7, "RPBE": -1.4, "optB86b-vdW": 0.4}, "400 °C": {"r²SCAN": 5.4, "PBEsol": 6.6, "RPBE": 4.9, "optB86b-vdW": 5.9}, "800 °C": {"r²SCAN": 8.1, "PBEsol": 8.9, "RPBE": 7.8, "optB86b-vdW": 8.5}}}, "the lowest form, in r²SCAN": {"form": "The guest is on a site of Ti, 0.07 Å from its centre. Empty or shared site: Ti (3.0 Å from the guest). An atom of Ti (3.2 Å from the guest) lies off the sites, 1.93 Å from an atom of N. An atom of Ti (3.2 Å from the guest) lies off the sites, 1.94 Å from an atom of N.", "guest's nearest atoms' distances, Å": {"N": [2.22, 2.22, 2.25, 2.25, 2.26, 2.28]}, "guest's Bader charge, e": 0.82, "guest's Bader volume, Å³": 5.9, "guest's moment, μB": 0.0, "relaxation volume, Å³": 24.0, "atoms around the guest (x y z from it, Å)": "N 2.21 0.06 0.06; N -2.22 0.01 0.08; N -0.07 0.27 -2.23; N 0.01 0.09 2.25; N 0.07 -2.23 0.30; N 0.00 2.28 0.06; Ta -2.06 -2.18 -0.08; Ti 0.07 2.22 -2.03; Ta 2.11 -0.01 -2.17; Ta 2.16 2.14 0.03; Ti -2.17 0.07 2.14; Ta -0.08 -2.00 2.31; Ta -2.17 2.20 0.05; Ta -2.35 0.25 -2.02; Ta 0.01 2.18 2.22; Ti 2.20 0.02 2.21; Ta 2.37 -2.03 0.25; Ti 0.58 -2.76 -1.49; Ti -0.65 -1.54 -2.77"}, "the highest saddle, in r²SCAN": {"on a hop in which": "the guest moves 1.16 Å and an atom of Ti moves 1.14 Å", "guest's nearest atoms' distances, Å": {"N": [1.95, 1.96, 2.19, 2.36], "Ti": [2.06, 2.41]}, "guest's Bader charge, e": 0.76, "guest's Bader volume, Å³": 5.3, "guest's moment, μB": 0.0, "relaxation volume, Å³": 20.7, "atoms around the guest (x y z from it, Å)": "N 0.03 0.85 -1.75; N 0.03 -1.79 0.80; Ti -0.39 1.40 1.46; N 1.95 0.69 0.73; N -2.14 0.70 0.70; Ti 0.04 -1.73 -1.68; Ta 2.25 0.78 -1.44; Ta 2.25 -1.46 0.78; Ta -2.22 -1.57 0.76; Ta -2.23 0.71 -1.58; N -2.04 -1.42 -1.43; N 2.11 -1.42 -1.43; N 0.02 3.11 0.67; N 0.05 0.67 3.13; Ti 0.03 2.92 -1.49; Ta 0.03 -1.54 2.94"}, "path": {"about": "Energies here are r²SCAN's with the quicker settings, over form A, which is the lowest with the final ones. These hops can be repeated without end, and each round advances the guest by 2.16 Å along [1 0 0] on average.", "forms": {"A": {"energy, eV": 0.0, "form": "The guest is on a site of Ti, 0.07 Å from its centre. Empty or shared site: Ti (3.0 Å from the guest). An atom of Ti (3.2 Å from the guest) lies off the sites, 1.93 Å from an atom of N. An atom of Ti (3.2 Å from the guest) lies off the sites, 1.94 Å from an atom of N."}, "B": {"energy, eV": 0.03, "form": "The guest is on a site of Ti, 0.22 Å from its centre. Empty or shared site: Ti (3.3 Å from the guest). An atom of Ti (2.4 Å from the guest) lies off the sites, 1.95 Å from an atom of N. An atom of Ti (4.2 Å from the guest) lies off the sites, 1.94 Å from an atom of N."}, "C": {"energy, eV": 0.64, "form": "The guest is on a site of Ti, 0.56 Å from its centre. An atom of Ti (2.1 Å from the guest) lies off the sites, 1.89 Å from an atom of N."}, "D": {"energy, eV": 0.29, "form": "The guest lies off the sites, 1.51 Å from the nearest."}}, "hops": [{"from": "A", "to": "B", "in which": "an atom of Ti moves 1.31 Å and an atom of Ti moves 1.18 Å", "top, eV": 0.57}, {"from": "B", "to": "C", "in which": "an atom of Ti moves 0.73 Å and an atom of Ti moves 0.63 Å", "top, eV": 0.72}, {"from": "C", "to": "D", "in which": "the guest moves 1.16 Å and an atom of Ti moves 1.14 Å", "top, eV": 1.0}, {"from": "D", "to": "C", "in which": "the guest moves 1.16 Å and an atom of Ti moves 1.14 Å", "top, eV": 1.0}, {"from": "C", "to": "B", "in which": "an atom of Ti moves 0.73 Å and an atom of Ti moves 0.63 Å", "top, eV": 0.72}, {"from": "B", "to": "B", "in which": "an atom of Ti moves 1.32 Å and an atom of Ti moves 1.14 Å", "top, eV": 0.66}, {"from": "B", "to": "A", "in which": "an atom of Ti moves 1.31 Å and an atom of Ti moves 1.18 Å", "top, eV": 0.57}]}, "run_times": ["r²SCAN relaxation of the perfect supercell, in our DFT code (128 atoms): 82 s on 16 vCPUs (AMD EPYC).", "r²SCAN single points at the full cutoff, on the fine mesh with a search for lower electronic states, and on the coarse mesh, in our DFT code (128 atoms): 733 s on 32 vCPUs (AMD EPYC).", "single points in PBEsol, RPBE, optB86b-vdW, in our DFT code (128 atoms): 118 s on 8 vCPUs (AMD EPYC).", "relaxations of a reference crystal or molecule in each functional, in our DFT code, 10 runs (1 to 8 atoms): 5 to 110 s each on 8 vCPUs (AMD EPYC).", "a search for forms and paths with the learned potential PET-OMat-S 1.0, which only proposes structures, 2 runs (129 atoms): 1,604 to 1,682 s each on 8 vCPUs (AMD EPYC, Intel Xeon).", "a stretch of the search for the lowest path, which is many r²SCAN relaxations and elastic bands, in our DFT code (129 atoms): 720 s on one H100.", "r²SCAN single points at the full cutoff, on the fine mesh with a search for lower electronic states, and on the coarse mesh, in our DFT code, 8 runs (129 atoms): 45 to 61 s each on one H100.", "single points in PBEsol, RPBE, optB86b-vdW, in our DFT code (129 atoms): 51 s on one H100."]}